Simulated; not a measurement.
{"series": "Local modes of B_N–H_i in bulk hexagonal BN, by charge", "what_changes": "the charge", "about": "These values are gathered from the members' own records, and the series may have further members that aren't given here. A pair of members is compared in the methods that have both. The methods disagree on it if two put it in opposite orders, each by more than any stated margin, and it's otherwise too close to tell if one is within that margin. Signs are counted likewise. A percentage is null where the mean size is within the margin. Agreement between methods doesn't show that they're right.", "quantities": [{"quantity": "the harmonic wavenumber of the highest local vibrational mode of the defect's light atoms and their neighbours, in cm⁻¹", "methods_and_checks": ["Plane-wave PAW DFT in VASP, by finite displacements, in cells of 64 to 224 sites. Each method relaxes the defect itself, on one fixed lattice. A mode counts as local only outside the host's phonon bands, so a defect with none may still vibrate faster than one whose mode lies in a gap between them. Another method's value is for the mode that is highest in r²SCAN, though it may not be that method's own highest. It's r²SCAN's value times their ratio, which may be from a smaller cell or fewer k-points. A small v is a vacancy. For modes of H, r²SCAN passed a check against 43 measured lines, mostly stretches, in Si, Ge, III–V and II–VI compounds and oxides. Taking the anharmonic fundamental where one is given, it was 3.3% off on average and 12% at worst, and its changes between defects in one host were 15% off, with the right sign in all 61 that were over 3%. Ten of those stretches have only a harmonic value, which was 5% too high on average. With the same anharmonic shifts, HSE06 was about 4% off (mostly too high), PBEsol 6% (mostly too low) and RPBE 3%."], "members": [{"member": "-1", "note": "In r²SCAN it lies 63% above the host's phonon bands. The light atom with the largest share is H (92%), which is nearest to B at 1.21 Å and B at 1.51 Å.", "r²SCAN": 2518.0, "HSE06": 2523.0, "PBEsol": 2436.0, "RPBE": 2487.0}, {"member": "0", "note": "In r²SCAN it lies 53% above the host's phonon bands. The light atom with the largest share is H (92%), which is nearest to B at 1.23 Å and B at 1.38 Å.", "r²SCAN": 2355.0, "HSE06": 2348.0, "PBEsol": 2275.0, "RPBE": 2327.0}, {"member": "+1", "note": "In r²SCAN it lies 37% above the host's phonon bands. The light atom with the largest share is H (92%), which is nearest to B at 1.27 Å and B at 1.30 Å.", "r²SCAN": 2118.0, "HSE06": 2152.0}], "agreement": {"margin": 10.0, "all methods": {"on_each_member's_sign": {"agree": 3, "disagree": 0}, "on_each_pair's_order": {"agree": 3, "disagree": 0}}, "HSE06 against r²SCAN": {"on_each_member's_sign": {"agree": 3, "disagree": 0}, "on_each_pair's_order": {"agree": 3, "disagree": 0}, "mean_difference": 10.7, "mean_absolute_difference_as_percent_of_the_mean_size": 0.7, "mean_absolute_difference_in_changes_between_members_as_percent_of_their_mean_size": 10.2}, "PBEsol against r²SCAN": {"on_each_member's_sign": {"agree": 2, "disagree": 0}, "on_each_pair's_order": {"agree": 1, "disagree": 0}, "mean_difference": -81.0, "mean_absolute_difference_as_percent_of_the_mean_size": 3.3, "mean_absolute_difference_in_changes_between_members_as_percent_of_their_mean_size": 1.2}, "RPBE against r²SCAN": {"on_each_member's_sign": {"agree": 2, "disagree": 0}, "on_each_pair's_order": {"agree": 1, "disagree": 0}, "mean_difference": -29.5, "mean_absolute_difference_as_percent_of_the_mean_size": 1.2, "mean_absolute_difference_in_changes_between_members_as_percent_of_their_mean_size": 1.8}}}]}